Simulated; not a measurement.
{"material": "P2₁3 CoSi(110) on I-42m Cu₂ZnGeS₄(110)", "family": "metals on semiconductors and insulators", "design": {"substrate": "Cu2ZnGeS4", "film": "CoSi", "fit": 1}, "method": "One abrupt interface between two stoichiometric slabs in vacuum, at 0 K, with the film strained to the substrate. Indices are on the axes of each space group's standard setting. Each crystal was relaxed beforehand in r²SCAN+rVV10 in VASP. The learned potential PET-MAD ranked its faces and endings, and with D3 chose the arrangement, and but for magnetic metals and some other magnets set the film's thinning and inner displacements and each slab's far face, which DFT holds as they are. r²SCAN+rVV10 in our DFT code (PAW, 480 eV, dipole correction) relaxed up to 6 Å on each side of the interface, and the same atoms of each slab alone, for up to three pairs of endings. The values are those of the pair with the highest work of separation less the cost of its two cuts, which is the potential's less what the bare slabs gain in DFT. Band edges are those of the unstrained bulk crystals in HSE06, plus any spin–orbit shift from r²SCAN in VASP, lined up by the atoms' potentials in each slab's middle, and followed to the interface along any field there.", "check_against_measurements": {"summary": "The barriers were compared with published measurements on 249 pairs, whatever face was measured and with a pair's two barriers related by its measured gap, and were 0.45 eV off for electrons and 0.53 for holes (root mean square), with the largest misses on wide gaps. Their differences between two substrates under one metal beat predicting none, though for electrons only narrowly without the gaps of over 5 eV, but those between two metals on one substrate didn't: they were 0.44 eV off against 0.38, though 70% of those measured at 0.2 eV or more had the right sign. The works were compared with those of 62 pairs, mostly from liquid drops on ceramics or glass and then raised by 28% (the median by which the solid metals' calculated surface energies exceed their liquids' measured surface tensions), and were 0.76 J/m² too high on average, most of all on nitrides, SiC and diamond, and their differences were worse than predicting none (1.04 against 0.54 J/m²). The dipole is unchecked. Where two metals' barriers were calculated to differ by 0.65 eV or more, the measured difference was typically a third of that, so a ranking of metals is the calculation's, and may not hold in real contacts. The 25 electron barriers that were calculated at 0.6 eV or less, with 1.5 eV or more for holes, were 0.5 eV too low on average. About a fifth of the library was added after this comparison: most of its magnets, ordered alloys and semimetals, every crystal of over 24 atoms, and those with Pr, Nd or a noble gas. Eleven electron barriers with those metals, seven of them Cr's, were then 0.77 eV off, or 0.43 without Cr on BN, which was 2.2 eV too low. Three more were stopped unfinished.", "properties": {"electron barrier": {"bar": "missed, with an error in a change of substrate of 0.63 eV, against a bar of 0.40 and 1.31 for predicting no change", "least_change_taken_as_resolved": "0.65 eV"}, "hole barrier": {"bar": "missed, with an error in a change of substrate of 0.80 eV, against a bar of 0.40 and 1.71 for predicting no change", "least_change_taken_as_resolved": "0.8 eV"}}, "failed": {"a barrier's change between two metals on one substrate": "an error of 0.44 eV, against a bar of 0.40 and 0.38 for predicting no change", "work of separation": "an error in a change of 1.04 J/m², against a bar of 0.45 and 0.54 for predicting no change"}}, "known_limit": "Against measurements of liquid metals on crystals with a gap, this method's works of separation did worse than predicting no change. They are those of ideal, clean faces, and can be many times the measured ones, above all on diamond, SiC and nitrides. Our DFT code often warns that a k-mesh, which is shifted off Γ, lacks the crystal's symmetry. For 107 bulk crystals with that warning, the HSE06 gaps were within 0.1 eV of VASP's. Its effect on the slabs is untested.", "warnings": ["Nothing tests how far the two crystals would react in time, or whether this interface could be grown. Other faces, endings or oxygen contents can give very different values."], "caution": "Some of these results are doubtful; see the notes after them.", "substrate": {"formula": "Cu2ZnGeS4", "space_group": "I-42m", "lattice_lengths_A": [5.262, 5.262, 10.58], "face": "(110)", "cells_in_the_ending": 1, "outer_planes_before_relaxing": "CuS, ZnGeS₂ at 1.9 Å (the cut goes through a plane of Cu₂S₂, and leaves it partly filled, with CuS)", "on_the_relaxed_bare_face": "each element's outermost atom lies at a depth of 0.0 Å for S, 0.7 Å for Cu, 1.9 Å for Ge and 2.5 Å for Zn", "hse06_gap_eV": 1.66, "r2scan_rvv10_gap_without_spin_orbit_coupling_eV": 0.8, "spin_orbit_coupling_included": true, "bare_ionisation_energy_eV": 6.16, "bare_electron_affinity_eV": 4.5}, "film": {"formula": "CoSi", "space_group": "P2_13", "lattice_lengths_A": [4.376, 4.376, 4.376], "face": "(110)", "cells_in_the_ending": 1, "outer_planes_before_relaxing": "Si, CoSi at 0.6 Å, Co₂ at 1.4 Å, CoSi at 2.1 Å", "on_the_relaxed_bare_face": "each element's outermost atom lies at a depth of 0.0 Å for Si and 0.6 Å for Co", "note": "The lattice lengths are the unstrained crystal's, and the bare levels the strained film's.", "bare_work_function_eV": 5.06}, "fit": "3 cells of CoSi(110) on 2 of Cu₂ZnGeS₄(110), with [1-11] along [1-10], in 78.7 Å² and 192 atoms; the film is strained by −1.3% and −1.8% in the plane and +1.4% along its normal", "values": {"electron_barrier_eV": 0.65, "hole_barrier_eV": 1.01, "work_of_separation_J_per_m2": 1.15, "shortest_distance_across_A": 2.22, "interface_dipole_eV": -0.09}, "standard_errors": {}, "definitions": {"electron_barrier_eV": "The substrate's conduction edge less the Fermi level.", "hole_barrier_eV": "The Fermi level less the substrate's valence edge.", "work_of_separation_J_per_m2": "The energy to part the interface into two relaxed slabs, with the film still strained.", "shortest_distance_across_A": "The shortest distance between an atom of the substrate and one of the film.", "interface_dipole_eV": "How far joining raises the film's levels against the substrate's, from where a common vacuum level puts them."}, "search": ["the learned potential PET-MAD, with D3's dispersion, relaxed 32 placings, and has a work of separation of 1.34 J/m² for this one", "Cu₂ZnGeS₄ ends, before relaxing and in one cell of its face, in CuS, ZnGeS₂ at 1.9 Å (the cut goes through a plane of Cu₂S₂, and leaves it partly filled, with CuS)", "CoSi ends, before relaxing and in one cell of its face, in Si, CoSi at 0.6 Å, Co₂ at 1.4 Å, CoSi at 2.1 Å", "CoSi is chiral, and the search may have laid it in either hand"], "other_endings": [], "bonding": "shortest distance across 2.22 Å (Si–S, the film's atom first); contacts within 1.17 times their covalent radii and 0.7 Å of both atoms' shortest: Si–S 2.5 per nm² at 2.22–2.26 Å, Co–S 3.8 per nm² at 2.24–2.40 Å, Si–Cu 5.1 per nm² at 2.27–2.63 Å, Co–Cu 6.4 per nm² at 2.37–2.74 Å, Si–Zn 2.5 per nm² at 2.47–2.72 Å, Co–Zn 1.3 per nm² at 2.48 Å", "structure": {"cell_A": [[4.282, 6.087, 0.0], [-8.654, 6.087, 0.0], [0.0, 0.0, 48.0]], "symbols": "Cu S Zn Ge S S S Cu Cu S Zn Ge S S S Cu Cu S Zn Ge S S S Cu Cu S Zn Ge S S S Cu Cu S Zn Ge S S S Cu Cu S Zn Ge S S S Cu Cu S Zn Ge S S S Cu Cu S Zn Ge S S S Cu Cu S Zn Ge S S S Cu Cu S Zn Ge S S S Cu Cu S Zn Ge S S S Cu Cu S Zn Ge S S S Cu Si Co Si Co Co Co Si Si Si Co Si Co Co Co Si Si Si Co Si Co Co Co Si Si Si Co Si Co Co Co Si Si Si Co Si Co Co Co Si Si Si Co Si Co Co Co Si Si Si Co Si Co Co Co Si Si Si Co Si Co Co Co Si Si Si Co Si Co Co Co Si Si Si Co Si Co Co Co Si Si Si Co Si Co Co Co Si Si Si Co Si Co Co Co Si Si", "substrate_atoms": 96, "positions_from_the_learned_potential_A": [[-0.78, 3.65, 7.27], [-1.23, 5.56, 6.53], [1.93, 3.35, 9.03], [-2.18, 6.0, 8.43], [2.1, 5.49, 8.37], [-0.02, 2.22, 8.62], [-1.11, 5.36, 10.35], [1.1, 5.99, 10.34], [-1.1, 3.1, 10.45], [-5.4, 8.33, 10.52], [-2.19, 6.09, 12.29], [-6.51, 9.13, 12.29], [0.0, 2.34, 12.29], [2.08, 5.29, 12.29], [-5.41, 8.36, 14.1], [-1.09, 3.04, 14.15], [1.05, 6.09, 14.15], [-1.09, 5.31, 14.21], [-6.51, 9.13, 16.01], [-2.19, 6.09, 16.01], [2.14, 5.39, 16.01], [-0.06, 2.25, 16.01], [-1.09, 5.31, 17.82], [1.05, 6.09, 17.87], [-1.09, 3.04, 17.87], [-5.41, 8.36, 17.93], [-2.19, 6.09, 19.73], [-6.51, 9.13, 19.73], [0.0, 2.34, 19.73], [2.08, 5.29, 19.73], [-5.41, 8.36, 21.54], [-1.09, 3.04, 21.59], [1.05, 6.09, 21.59], [-1.09, 5.31, 21.65], [2.13, 3.04, 23.4], [-2.19, 6.08, 23.49], [2.17, 5.36, 23.41], [-0.05, 2.23, 23.47], [-1.09, 5.32, 25.31], [0.99, 6.13, 25.16], [-1.03, 3.06, 25.32], [-5.4, 8.33, 25.28], [-0.05, 0.08, 27.42], [2.19, 3.14, 27.01], [0.02, 2.51, 27.28], [2.01, 5.37, 27.03], [-4.86, 9.02, 28.62], [-5.46, 5.68, 28.84], [-2.96, 9.74, 7.27], [-7.7, 5.56, 6.53], [-4.54, 3.35, 9.03], [-4.36, 12.09, 8.43], [-4.36, 5.49, 8.37], [-2.21, 8.31, 8.62], [-7.57, 5.36, 10.35], [-5.37, 5.99, 10.34], [-3.29, 9.19, 10.45], [1.07, 8.33, 10.52], [-8.65, 6.09, 12.29], [-4.33, 3.04, 12.29], [-2.18, 8.43, 12.29], [-4.39, 5.29, 12.29], [-3.23, 2.27, 14.1], [-3.28, 9.13, 14.15], [-5.42, 6.09, 14.15], [-7.55, 5.31, 14.21], [-0.05, 9.13, 16.01], [-8.65, 6.09, 16.01], [-4.32, 5.39, 16.01], [-2.25, 8.34, 16.01], [-7.55, 5.31, 17.82], [-5.42, 6.09, 17.87], [-3.28, 9.13, 17.87], [-3.23, 2.27, 17.93], [-8.65, 6.09, 19.73], [-0.05, 9.13, 19.73], [-2.18, 8.43, 19.73], [-4.39, 5.29, 19.73], [-3.23, 2.27, 21.54], [-3.28, 9.13, 21.59], [-5.42, 6.09, 21.59], [-7.55, 5.31, 21.65], [-4.38, 3.1, 23.35], [-4.35, 12.14, 23.5], [-4.35, 5.41, 23.45], [-2.27, 8.35, 23.49], [-7.62, 5.36, 25.43], [-5.46, 6.05, 25.34], [-3.27, 9.17, 25.36], [-3.17, 2.28, 25.14], [-1.92, 5.74, 27.55], [-0.01, 9.03, 26.94], [-2.07, 8.27, 27.13], [-4.27, 5.19, 27.07], [-2.86, 2.02, 28.44], [0.54, 5.81, 28.76], [-6.69, 8.07, 41.47], [0.3, 8.23, 40.88], [-1.82, 1.59, 40.93], [3.62, 5.84, 40.24], [0.15, 2.28, 40.05], [1.23, 6.3, 39.31], [-7.28, 6.47, 39.53], [-3.2, 2.49, 38.79], [-1.0, 0.98, 38.43], [-1.13, 3.18, 37.82], [1.02, 2.56, 37.85], [-6.38, 6.86, 37.17], [1.54, 7.36, 36.92], [-0.17, 1.23, 36.28], [2.82, 5.48, 36.28], [-0.32, 3.51, 35.7], [-6.8, 8.07, 35.31], [0.29, 8.24, 34.72], [-1.83, 1.55, 34.72], [3.69, 5.85, 34.07], [0.13, 2.3, 33.81], [1.23, 6.31, 33.16], [-7.25, 6.5, 33.16], [-3.21, 2.51, 32.56], [-1.03, 1.0, 32.19], [-1.15, 3.2, 31.61], [1.06, 2.55, 31.48], [-6.38, 6.81, 30.96], [1.53, 7.42, 30.69], [-0.19, 1.23, 30.12], [2.76, 5.51, 30.13], [-0.31, 3.54, 29.49], [-5.23, 4.01, 41.47], [1.75, 4.17, 40.88], [-4.73, 9.7, 40.93], [-3.57, 7.87, 40.24], [-2.77, 10.4, 40.05], [-5.97, 8.32, 39.31], [-1.55, 8.5, 39.53], [2.54, 4.52, 38.79], [-3.92, 9.1, 38.43], [-4.04, 11.29, 37.82], [-6.17, 4.59, 37.85], [-0.64, 8.89, 37.17], [-5.66, 9.39, 36.92], [-3.09, 9.35, 36.28], [-4.38, 7.51, 36.28], [-7.51, 5.54, 35.7], [-5.35, 4.01, 35.31], [1.74, 4.19, 34.71], [-4.75, 9.67, 34.73], [-3.5, 7.87, 34.09], [-2.79, 10.41, 33.83], [-5.97, 8.33, 33.16], [-1.51, 8.52, 33.17], [2.53, 4.52, 32.58], [-3.93, 9.09, 32.22], [-4.06, 11.29, 31.67], [-6.14, 4.6, 31.56], [-0.66, 8.88, 31.01], [-5.62, 9.4, 30.72], [-3.08, 9.33, 30.16], [-4.39, 7.44, 30.12], [-7.61, 5.5, 29.52], [0.51, 6.04, 41.47], [-5.44, 6.2, 40.88], [-3.27, 5.65, 40.93], [-2.11, 3.81, 40.24], [-1.31, 6.34, 40.05], [-4.51, 4.27, 39.31], [-0.09, 4.45, 39.53], [-4.65, 6.55, 38.79], [-2.46, 5.04, 38.43], [-2.58, 7.24, 37.82], [-0.44, 6.62, 37.85], [0.82, 4.83, 37.17], [-4.2, 5.33, 36.92], [-1.63, 5.29, 36.28], [-2.92, 3.45, 36.28], [-1.77, 7.57, 35.7], [0.39, 6.04, 35.31], [-5.47, 6.22, 34.73], [-3.29, 5.6, 34.73], [-2.04, 3.81, 34.08], [-1.33, 6.35, 33.83], [-4.5, 4.26, 33.21], [-0.04, 4.46, 33.15], [-4.66, 6.55, 32.62], [-2.43, 5.04, 32.21], [-2.58, 7.23, 31.65], [-0.4, 6.63, 31.53], [0.82, 4.8, 30.99], [-4.14, 5.35, 30.84], [-1.6, 5.3, 29.99], [-3.0, 3.55, 30.06], [-1.74, 7.57, 29.53]], "relaxed_positions_A": [[-0.78, 3.65, 7.27], [-1.23, 5.56, 6.53], [1.93, 3.35, 9.03], [-2.18, 6.0, 8.43], [2.1, 5.49, 8.37], [-0.02, 2.22, 8.62], [-1.11, 5.36, 10.35], [1.1, 5.99, 10.34], [-1.1, 3.1, 10.45], [-5.4, 8.33, 10.52], [-2.19, 6.09, 12.29], [-6.51, 9.13, 12.29], [0.0, 2.34, 12.29], [2.08, 5.29, 12.29], [-5.41, 8.36, 14.1], [-1.09, 3.04, 14.15], [1.05, 6.09, 14.15], [-1.09, 5.31, 14.21], [-6.51, 9.13, 16.01], [-2.19, 6.09, 16.01], [2.14, 5.39, 16.01], [-0.06, 2.25, 16.01], [-1.09, 5.31, 17.82], [1.05, 6.09, 17.87], [-1.09, 3.04, 17.87], [-5.41, 8.36, 17.93], [-2.19, 6.09, 19.73], [-6.51, 9.13, 19.73], [0.0, 2.34, 19.73], [2.08, 5.29, 19.73], [-5.41, 8.36, 21.54], [-1.09, 3.04, 21.59], [1.05, 6.09, 21.59], [-1.09, 5.31, 21.65], [2.12, 3.03, 23.41], [-2.2, 6.07, 23.49], [2.16, 5.35, 23.4], [-0.06, 2.23, 23.46], [-1.12, 5.3, 25.31], [0.97, 6.1, 25.15], [-1.06, 3.05, 25.32], [-5.41, 8.32, 25.26], [-0.09, 0.05, 27.48], [2.17, 3.08, 27.03], [-0.01, 2.47, 27.24], [1.97, 5.33, 27.02], [-4.84, 9.06, 28.67], [-5.41, 5.53, 28.94], [-2.96, 9.74, 7.27], [-7.7, 5.56, 6.53], [-4.54, 3.35, 9.03], [-4.36, 12.09, 8.43], [-4.36, 5.49, 8.37], [-2.21, 8.31, 8.62], [-7.57, 5.36, 10.35], [-5.37, 5.99, 10.34], [-3.29, 9.19, 10.45], [1.07, 8.33, 10.52], [-8.65, 6.09, 12.29], [-4.33, 3.04, 12.29], [-2.18, 8.43, 12.29], [-4.39, 5.29, 12.29], [-3.23, 2.27, 14.1], [-3.28, 9.13, 14.15], [-5.42, 6.09, 14.15], [-7.55, 5.31, 14.21], [-0.05, 9.13, 16.01], [-8.65, 6.09, 16.01], [-4.32, 5.39, 16.01], [-2.25, 8.34, 16.01], [-7.55, 5.31, 17.82], [-5.42, 6.09, 17.87], [-3.28, 9.13, 17.87], [-3.23, 2.27, 17.93], [-8.65, 6.09, 19.73], [-0.05, 9.13, 19.73], [-2.18, 8.43, 19.73], [-4.39, 5.29, 19.73], [-3.23, 2.27, 21.54], [-3.28, 9.13, 21.59], [-5.42, 6.09, 21.59], [-7.55, 5.31, 21.65], [-4.39, 3.08, 23.35], [-4.35, 12.14, 23.5], [-4.35, 5.4, 23.44], [-2.28, 8.34, 23.47], [-7.63, 5.35, 25.41], [-5.47, 6.04, 25.31], [-3.3, 9.16, 25.34], [-3.19, 2.25, 25.13], [-1.98, 5.73, 27.59], [-0.06, 9.01, 26.92], [-2.12, 8.24, 27.08], [-4.32, 5.16, 27.06], [-2.9, 2.03, 28.44], [0.58, 5.78, 28.8], [-6.67, 8.07, 41.56], [0.31, 8.24, 40.98], [-1.8, 1.6, 41.02], [3.64, 5.85, 40.33], [0.16, 2.29, 40.15], [1.24, 6.3, 39.41], [-7.27, 6.48, 39.63], [-3.18, 2.5, 38.88], [-0.98, 0.99, 38.52], [-1.11, 3.19, 37.91], [1.04, 2.57, 37.94], [-6.36, 6.87, 37.26], [1.56, 7.37, 37.01], [-0.16, 1.24, 36.37], [2.83, 5.49, 36.37], [-0.3, 3.52, 35.8], [-6.79, 8.08, 35.4], [0.3, 8.26, 34.8], [-1.81, 1.56, 34.8], [3.71, 5.85, 34.15], [0.15, 2.31, 33.87], [1.26, 6.32, 33.24], [-7.23, 6.51, 33.24], [-3.19, 2.52, 32.64], [-1.0, 1.02, 32.27], [-1.14, 3.22, 31.64], [1.09, 2.57, 31.57], [-6.37, 6.82, 31.03], [1.56, 7.46, 30.74], [-0.17, 1.26, 30.19], [2.78, 5.53, 30.23], [-0.29, 3.51, 29.54], [-5.21, 4.02, 41.56], [1.77, 4.18, 40.98], [-4.71, 9.71, 41.02], [-3.55, 7.88, 40.33], [-2.75, 10.41, 40.15], [-5.95, 8.33, 39.41], [-1.53, 8.51, 39.63], [2.56, 4.53, 38.88], [-3.9, 9.11, 38.52], [-4.02, 11.3, 37.91], [-6.16, 4.6, 37.94], [-0.62, 8.9, 37.26], [-5.64, 9.4, 37.01], [-3.07, 9.35, 36.37], [-4.36, 7.52, 36.37], [-7.5, 5.55, 35.8], [-5.33, 4.02, 35.4], [1.75, 4.2, 34.8], [-4.74, 9.68, 34.8], [-3.49, 7.88, 34.17], [-2.78, 10.42, 33.9], [-5.94, 8.35, 33.23], [-1.5, 8.53, 33.25], [2.56, 4.53, 32.65], [-3.91, 9.09, 32.28], [-4.03, 11.3, 31.73], [-6.12, 4.6, 31.63], [-0.64, 8.9, 31.03], [-5.59, 9.42, 30.75], [-3.06, 9.33, 30.19], [-4.43, 7.44, 30.14], [-7.59, 5.52, 29.58], [0.53, 6.05, 41.56], [-5.43, 6.21, 40.98], [-3.26, 5.65, 41.02], [-2.1, 3.82, 40.33], [-1.29, 6.35, 40.15], [-4.5, 4.28, 39.41], [-0.07, 4.45, 39.63], [-4.64, 6.56, 38.88], [-2.44, 5.05, 38.52], [-2.57, 7.25, 37.91], [-0.42, 6.63, 37.94], [0.84, 4.84, 37.26], [-4.18, 5.34, 37.01], [-1.61, 5.3, 36.37], [-2.91, 3.46, 36.37], [-1.76, 7.58, 35.8], [0.41, 6.05, 35.4], [-5.46, 6.23, 34.81], [-3.27, 5.62, 34.81], [-2.02, 3.81, 34.16], [-1.3, 6.36, 33.89], [-4.48, 4.28, 33.27], [-0.03, 4.47, 33.23], [-4.64, 6.56, 32.7], [-2.4, 5.05, 32.28], [-2.55, 7.24, 31.67], [-0.37, 6.62, 31.6], [0.84, 4.8, 31.05], [-4.11, 5.37, 30.92], [-1.58, 5.33, 30.01], [-2.98, 3.57, 30.08], [-1.73, 7.58, 29.57]], "largest_force_eV_per_A": 0.029}, "notes_on_the_results": {"warnings": ["Cu₂ZnGeS₄'s bare levels, and so the dipole, are those of its partly filled plane, and may be far from a real surface's. So may the line-up, where the crystals hardly bond.", "The crystals have begun to react or mix, and the values include that. These atoms have lost at least half of their shortest bonds to their own crystal, and are bonded to the other: 1 S of Cu₂ZnGeS₄ (from Cu to Si) and 1 Cu of Cu₂ZnGeS₄ (from S to Si)."]}, "run_times": ["structure search with the learned potential PET-MAD and D3 (192 atoms): 333 s on 16 vCPUs (Intel Xeon).", "r²SCAN+rVV10 potentials and edges of a bulk crystal in our DFT code (8 atoms): 7 s on 16 vCPUs (AMD EPYC).", "HSE06 band edges of a bulk crystal in our DFT code (8 atoms): 18 s on 16 vCPUs (AMD EPYC).", "r²SCAN+rVV10 relaxation of a slab in our DFT code, 3 runs (96 to 192 atoms): 99 to 497 s each on 16 vCPUs (Intel Xeon).", "r²SCAN+rVV10 single point of a slab in our DFT code (192 atoms): 321 s on 60 vCPUs (AMD EPYC).", "r²SCAN+rVV10 single point of a slab in our DFT code, 2 runs (96 atoms): 123 to 137 s each on 16 vCPUs (Intel Xeon)."]}